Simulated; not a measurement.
{"formula": "Y5Ta2C7", "space_group": "Cmmm", "property": "plasma frequency and Fermi velocity", "method": {"name": "r²SCAN", "program": "The DFT code and BoltzTraP2 26.3.1", "known_error": "In our tests on 28 metals, its plasma frequencies missed the measured ones by 13% in the median and were mostly too high, most of all in the magnets Fe and FeSn, at 1.7 and 2.6 times the measured."}, "notes": ["BoltzTraP2 interpolated the bands from 240 irreducible k-points. The sums over the Fermi surface are at 300 K, without spin–orbit coupling. The plasma frequency is Drude's, unscreened. All electrons are taken to have one mean free path λ, which isn't calculated. Correlations that make electrons heavier are left out.", "These are the figures of the magnetic order that is given, and can change much with that order."], "values": {"plasma_frequency_eV": 2.29, "rms_fermi_velocity_1e5_m_per_s": 3.57, "resistivity_times_mean_free_path_1e-16_ohm_m2": 38.2, "lowest_plasma_frequency_eV": 0.91, "highest_plasma_frequency_eV": 2.86, "resistivity_times_mean_free_path_along_best_axis_1e-16_ohm_m2": 24.1, "resistivity_times_mean_free_path_along_worst_axis_1e-16_ohm_m2": 231}, "structure": {"cell": {"a": 8.234, "b": 14.936, "c": 3.469}, "sites": [["Y", "2a", 0, 0, 0], ["Y", "8q", 0.203, 0.3711, 0.5], ["Ta", "4i", 0, 0.21, 0], ["C", "2b", 0.5, 0, 0], ["C", "4e", 0.25, 0.25, 0], ["C", "4g", 0.3359, 0, 0], ["C", "4j", 0, 0.124, 0.5]], "relaxed_in": "r²SCAN", "starting_structure": "a guess, made by putting other elements into another crystal's structure, and relaxing or resizing it with learned potentials"}, "ground_state": {"method": "r²SCAN", "program": "dft", "energy_above_hull_meV_per_atom": 23, "magnetic_order": "antiferromagnetic"}, "notes_on_the_results": {"notes": ["The plasma frequency is 2.86 eV along c, 2.59 along a and 0.91 along b, with a root mean square of 2.29. On their own k-mesh, these sums have 0.24 states per eV and atom at the Fermi level.", "The resistivity times λ is 24.1 × 10⁻¹⁶ Ω m² along c, 30.6 along a and 231 along b, with a harmonic mean of 38.2.", "The remaining notes are on the crystal's structure and ground state.", "Each spin is spread over several atoms or lies between them. The spin density's absolute value adds up to 1.65 μB per formula unit, and the moments within atomic spheres, without their signs, to 0.36. The state that counts as parallel spins has a net moment of 1.41 μB per formula unit. DFT often gives a metal weak moments that the real one lacks, so this one's may not be real."]}, "run_times": {"this_property": ["r²SCAN single point with band energies (28 atoms, 220 k-points, bands at 48 k-points, spin-polarised): 2.5 min on 4 vCPUs (Intel Xeon).", "r²SCAN single point with band energies, 4 runs (28 atoms, 220 k-points, spin-polarised): from 85 s (bands at 106 k-points) to 3.2 min (bands at 240 k-points) on 16 vCPUs (Intel Xeon), summing to 8.8 min.", "BoltzTraP2, band interpolation and Boltzmann transport, 3 runs (28 atoms, 16 bands): from 3 s (106 irreducible k-points) to 6 s (240 irreducible k-points) on 4 vCPUs (AMD EPYC), summing to 13 s.", "Together these used 2.5 vCPU-hours."]}}